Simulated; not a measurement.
{"material": "amorphous Si₇₄Al₂₆ oxynitride with 35% N", "family": "silicate, aluminate and oxynitride glasses", "design": {"Al": 26, "Mg": 0, "Sr": 0, "La": 0, "Y": 0, "Sc": 0, "Ta": 0, "Ti": 0, "nitrogen": 35}, "nominal_atomic_percent": {"Si": 28.55, "Al": 10.03, "O": 39.92, "N": 21.49}, "method": "One small cell of this glass, which a learned potential quenched from the melt. r²SCAN in the DFT code relaxed the atoms without spin, in a cell whose volume the potential had set, and HSE06 was run on the result. A gap lies between a cell's highest filled and lowest empty levels at Γ, so tail and defect states count. The formation energy is from the elements' crystals and O₂ and N₂ molecules, with no correction. The quench is many orders of magnitude faster than any real melt's, and the glass has no hydrogen or pores, so a deposited film may be denser or lighter. This composition may crystallise, unmix or lose nitrogen when it is really melted.", "check_against_measurements": "None of these values has been checked against measurements.", "atoms_in_the_cell": {"Al": 8, "N": 18, "O": 33, "Si": 24}, "shows_crystalline_order": false, "formation_energy_ev_per_atom": -2.173, "r2scan_gap_ev": 3.431, "hse06_gap_ev": 4.38, "relaxation": {"converged": true, "steps": 6, "energy_change_ev": -0.128, "largest_force_left_ev_per_angstrom": 0.033}, "structure_from_the_learned_potential": {"cubic_cell_side_angstrom": 10.113, "positions_angstrom": {"Al": [[7.636, 8.134, 5.871], [3.898, 3.665, 7.0], [8.621, 4.924, 2.197], [0.545, 6.35, 8.893], [1.196, 4.544, 6.099], [3.156, 5.194, 4.099], [6.484, 6.148, 3.894], [1.106, 9.858, 8.328]], "N": [[6.859, 7.634, 10.017], [9.206, 1.126, 1.973], [2.481, 4.187, 2.687], [1.321, 5.106, 7.821], [8.381, 3.457, 3.48], [5.51, 10.09, 0.409], [0.119, 5.778, 2.636], [0.698, 0.362, 10.03], [9.725, 0.557, 4.836], [7.552, 6.414, 2.398], [5.031, 9.982, 3.36], [1.608, 6.158, 4.91], [4.399, 9.969, 5.705], [9.213, 7.676, 4.866], [3.002, 9.916, 8.199], [8.251, 2.48, 6.241], [3.881, 4.295, 8.695], [5.894, 0.949, 7.819]], "O": [[6.158, 7.743, 4.795], [7.956, 0.816, 9.75], [4.895, 5.066, 0.865], [6.499, 5.189, 8.843], [1.399, 8.761, 5.747], [1.69, 2.832, 9.346], [6.639, 1.664, 2.18], [4.786, 5.697, 3.389], [5.876, 2.739, 9.821], [0.032, 0.655, 7.369], [3.626, 2.024, 6.856], [1.404, 7.97, 8.688], [5.982, 1.892, 5.221], [6.956, 4.97, 5.108], [4.204, 7.777, 9.294], [1.3, 1.865, 3.283], [3.581, 7.774, 4.408], [3.837, 2.223, 3.802], [2.864, 1.76, 1.311], [1.487, 5.294, 0.198], [3.204, 4.437, 5.661], [8.332, 3.607, 1.037], [2.772, 6.537, 1.986], [7.47, 9.852, 6.061], [4.916, 7.729, 1.623], [7.359, 7.238, 7.317], [7.164, 9.067, 2.287], [9.103, 8.653, 0.815], [0.69, 9.302, 3.178], [9.545, 4.941, 5.319], [0.824, 2.832, 5.999], [8.983, 6.295, 9.173], [3.252, 7.358, 6.925]], "Si": [[5.358, 4.291, 9.598], [0.144, 0.765, 3.242], [7.427, 6.573, 8.779], [2.644, 2.537, 2.776], [0.128, 9.04, 4.731], [4.375, 6.232, 1.852], [9.198, 0.164, 0.549], [8.095, 2.443, 2.17], [2.429, 7.524, 5.534], [1.593, 5.398, 1.894], [4.747, 1.107, 4.519], [7.761, 7.814, 1.401], [2.197, 4.36, 9.025], [1.78, 1.562, 0.165], [6.974, 1.241, 6.39], [5.362, 8.37, 0.161], [4.853, 8.774, 4.564], [8.165, 3.869, 5.09], [3.045, 8.216, 8.286], [6.077, 0.139, 2.061], [4.222, 0.594, 7.25], [10.07, 6.244, 4.316], [9.841, 1.674, 6.153], [6.33, 1.165, 9.48]]}}, "structure_relaxed_by_dft": {"cubic_cell_side_angstrom": 10.113, "positions_angstrom": {"Al": [[7.64, 8.14, 5.871], [3.893, 3.663, 7.023], [8.601, 4.911, 2.184], [0.526, 6.343, 8.896], [1.145, 4.543, 6.109], [3.166, 5.159, 4.108], [6.49, 6.148, 3.894], [1.145, 9.868, 8.311]], "N": [[6.855, 7.638, 10.01], [9.233, 1.136, 1.962], [2.466, 4.173, 2.685], [1.311, 5.103, 7.827], [8.358, 3.469, 3.464], [5.477, 10.097, 0.397], [0.108, 5.761, 2.643], [0.686, 0.349, 10.012], [9.741, 0.563, 4.847], [7.545, 6.416, 2.391], [5.067, 10.012, 3.368], [1.623, 6.149, 4.907], [4.416, 9.995, 5.707], [9.233, 7.667, 4.889], [3.026, 9.882, 8.174], [8.254, 2.474, 6.24], [3.872, 4.298, 8.719], [5.91, 0.939, 7.814]], "O": [[6.166, 7.75, 4.779], [7.945, 0.784, 9.765], [4.913, 5.078, 0.876], [6.492, 5.187, 8.839], [1.42, 8.767, 5.734], [1.656, 2.85, 9.4], [6.655, 1.672, 2.137], [4.775, 5.712, 3.386], [5.89, 2.742, 9.8], [0.03, 0.643, 7.385], [3.616, 2.026, 6.909], [1.413, 7.962, 8.681], [5.981, 1.939, 5.228], [6.957, 4.977, 5.128], [4.223, 7.733, 9.275], [1.303, 1.852, 3.322], [3.585, 7.806, 4.399], [3.84, 2.237, 3.821], [2.822, 1.752, 1.326], [1.465, 5.296, 0.204], [3.249, 4.428, 5.669], [8.348, 3.613, 1.004], [2.761, 6.539, 1.976], [7.458, 9.864, 6.021], [4.901, 7.738, 1.61], [7.355, 7.241, 7.316], [7.182, 9.102, 2.239], [9.121, 8.622, 0.811], [0.675, 9.288, 3.176], [9.545, 4.936, 5.308], [0.839, 2.827, 6.018], [8.968, 6.282, 9.179], [3.264, 7.347, 6.911]], "Si": [[5.362, 4.295, 9.61], [0.151, 0.752, 3.247], [7.415, 6.574, 8.776], [2.633, 2.523, 2.797], [0.131, 9.045, 4.734], [4.365, 6.24, 1.849], [9.194, 0.142, 0.559], [8.111, 2.456, 2.141], [2.441, 7.532, 5.521], [1.579, 5.401, 1.903], [4.768, 1.122, 4.524], [7.76, 7.816, 1.398], [2.187, 4.37, 9.04], [1.707, 1.577, 0.208], [6.974, 1.246, 6.377], [5.357, 8.373, 0.153], [4.871, 8.797, 4.567], [8.152, 3.853, 5.079], [3.054, 8.189, 8.279], [6.077, 0.154, 2.038], [4.242, 0.592, 7.26], [10.073, 6.242, 4.314], [9.839, 1.67, 6.169], [6.333, 1.157, 9.476]]}}, "run_times": ["a learned potential's quench at 7 K/ps in LAMMPS, 4 melts to a run, 4 runs (399 to 402 atoms): 3,073 to 5,787 s each on 4 vCPUs (AMD EPYC, Intel Xeon).", "a learned potential's quench of 6 small cells in LAMMPS (83 atoms): 258 s on 4 vCPUs (AMD EPYC).", "r²SCAN relaxation, 6 runs (78 to 83 atoms): 13 to 26 s each on 16 vCPUs (AMD EPYC, Intel Xeon).", "r²SCAN single point, 6 runs (78 to 83 atoms): 6 to 13 s each on 16 vCPUs (AMD EPYC, Intel Xeon).", "HSE06 single point, 6 runs (78 to 83 atoms): 13 to 21 s each on 16 vCPUs (AMD EPYC, Intel Xeon)."]}